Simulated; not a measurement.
{"formula": "RaSrO2", "space_group": "R-3m", "property": "band gap", "method": {"name": "HSE06, without phonons or spin–orbit coupling, but for the values that name the coupling", "program": "dft", "known_error": "In our tests on 150 semiconductors to which it gave 1 to 4 eV, HSE06 missed the measured gap by 0.3 eV on average, and was up to about 1 eV too narrow in ionic ones."}, "notes": ["The change that spin–orbit coupling makes to the gap is from HSE06 made self-consistent with it.", "In our tests on 16 gaps under 4 eV, HSE06 with the coupling was 0.2 eV narrower than measured on average, and it can be 1 eV narrower in an ionic crystal.", "Coordinates of k are in the reciprocal axes of the conventional cell.", "The remaining notes are on the crystal's structure and ground state.", "Nearly all the compounds of Ra from which the hull is built are copies of like elements' compounds, so a missing competing phase is likelier than usual."], "structure": {"cell": {"a": 3.834, "c": 19.02}, "sites": [["Ra", "3a", 0, 0, 0], ["Sr", "3b", 0, 0, 0.5], ["O", "6c", 0, 0, 0.2424]], "relaxed_in": "r²SCAN", "starting_structure": "a guess, made by putting other elements into another crystal's structure, with its cell estimated from like compounds, by learned potentials and a fit to DFT's volumes"}, "values": {"band_gap_eV": 3.84, "gap_type": "direct", "valence_top_at": "zone-boundary point k = (0, 0.5, 1)", "conduction_bottom_at": "zone-boundary point k = (0, 0.5, 1)", "least_direct_gap_eV": 3.84, "band_gap_with_spin_orbit_eV": 3.7, "least_direct_gap_with_spin_orbit_eV": 3.7}, "ground_state": {"method": "r²SCAN", "program": "dft", "energy_above_hull_meV_per_atom": 49, "band_gap_eV": 2.92, "band_gap_with_spin_orbit_eV": 2.8, "magnetic_order": "none"}, "run_times": {"this_property": ["HSE06 single point with band energies, 2 runs (4 atoms, bands at 1 k-point): 3 s (49 k-points) and 9 s (108 k-points) on 16 vCPUs.", "HSE06+SOC single point with band energies (4 atoms, 49 k-points, bands at 1 k-point): 96 s on 16 vCPUs (Intel Xeon).", "Together these used 29 vCPU-minutes."]}}